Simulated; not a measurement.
{"formula": "Y4PdSi3", "space_group": "Pmm2", "property": "plasma frequency and Fermi velocity", "method": {"name": "r²SCAN", "program": "The DFT code and BoltzTraP2 26.3.1", "known_error": "In our tests on 28 metals, its plasma frequencies missed the measured ones by 13% in the median and were mostly too high, most of all in the magnets Fe and FeSn, at 1.7 and 2.6 times the measured."}, "notes": ["BoltzTraP2 interpolated the bands from 1365 irreducible k-points. The sums over the Fermi surface are at 300 K, without spin–orbit coupling. The plasma frequency is Drude's, unscreened. All electrons are taken to have one mean free path λ, which isn't calculated. Correlations that make electrons heavier are left out.", "These are the figures of the magnetic order that is given, and can change much with that order."], "caution": "The crystal's structure or ground state is in some doubt; see the notes after the results.", "values": {"plasma_frequency_eV": 2.59, "rms_fermi_velocity_1e5_m_per_s": 3.39, "resistivity_times_mean_free_path_1e-16_ohm_m2": 27.7, "lowest_plasma_frequency_eV": 1.61, "highest_plasma_frequency_eV": 3.54, "resistivity_times_mean_free_path_along_best_axis_1e-16_ohm_m2": 16.7, "resistivity_times_mean_free_path_along_worst_axis_1e-16_ohm_m2": 58.8, "spin_polarisation_of_current_percent": 5}, "structure": {"cell": {"a": 3.918, "b": 4.22, "c": 10.762}, "sites": [["Y", "1a", 0, 0, 0], ["Y", "1b", 0, 0.5, 0.4961], ["Y", "1c", 0.5, 0, 0.2799], ["Y", "1d", 0.5, 0.5, 0.7764], ["Pd", "1a", 0, 0, 0.7154], ["Si", "1b", 0, 0.5, 0.2125], ["Si", "1c", 0.5, 0, 0.5597], ["Si", "1d", 0.5, 0.5, 0.0689]], "relaxed_in": "r²SCAN", "starting_structure": "a guess, made by putting other elements into a known structure and scaling its cell"}, "ground_state": {"method": "r²SCAN", "program": "dft", "energy_above_hull_meV_per_atom": 29, "magnetic_order": "ferromagnetic", "kind_of_order_is_decided_in_this_method": false}, "notes_on_the_results": {"notes": ["The plasma frequency is 3.54 eV along a, 2.24 along b and 1.61 along c, with a root mean square of 2.59.", "The resistivity times λ is 16.7 × 10⁻¹⁶ Ω m² along a, 31.8 along b and 58.8 along c, with a harmonic mean of 27.7.", "The mean plasma frequency is 1.88 eV for the majority spin and 1.78 eV for the minority spin, which add in squares. In these sums the two spins have 0.26 and 0.24 states per eV and atom, with root-mean-square velocities of 3.39 and 3.38 × 10⁵ m/s. With one relaxation time, the current's spin polarisation is 5%, in favour of the majority spin.", "The remaining notes are on the crystal's structure and ground state.", "DFT often gives a metal weak moments that the real one lacks, so this one's may not be real."]}, "run_times": {"this_property": ["r²SCAN single point with band energies, 8 runs (8 atoms, 528 k-points, spin-polarised): from 39 s (bands at 682 k-points) to 63 s (bands at 320 k-points) on 16 vCPUs (AMD EPYC), summing to 6.9 min.", "BoltzTraP2, band interpolation and Boltzmann transport, 4 runs (8 atoms, 14 bands): from 5 s (82 irreducible k-points) to 14 s (1,365 irreducible k-points) on 4 vCPUs (AMD EPYC), summing to 29 s.", "Together these used 1.9 vCPU-hours."]}}